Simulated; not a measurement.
{"subject": "Diffusion of Ti along the coincidence interface of Mo(001) with TiN(001)", "series": ["Solutes and the host's own atoms diffusing along the coincidence interface of Mo(001) with TiN(001), in which the moving element changes", "Diffusion of Ti along interfaces of Mo (bcc), in which the liner or cap changes"], "method": "Plane-wave PAW r²SCAN, at a cutoff of 510 eV, with no spin–orbit coupling, zero-point energy, tunnelling or entropy. The periodic cell has 146 sites and one defect, 8.9 Å from its images. Its size is fixed, as are the atoms at its second interface, 15.0 Å away through the Mo and 8.6 Å on the other side. The perfect crystal's cell has 128 sites, and meshes that are about as dense. A learned potential proposed the defect's forms and the hops between them, some of several atoms at once, from 4.5 Å into the Mo, where heights are negative, to 1.0 Å beyond the interface. The guest wasn't tried on the sites of the TiN or inside that, where it may lie lower. An optimiser of ours then relaxed on r²SCAN's forces the forms that might be lowest, and the forms and saddles of the lowest routes, aiming at 0.03 eV/Å, on 5 k-points and with a Gaussian smearing of 0.25 eV. Those runs had no spin. It passed by those of the host's hops that the potential, corrected by the case's DFT results, put about 0.3 eV or more under their route's top. Hops in which atoms pass from site to site in a ring round the cell were left out. Each relaxed hop was traced from end to end, in steps that move no atom by more than about 1 Å, so a short one may have no points but its ends and its top. No frequencies were calculated. Each energy is a single point on 33 k-points, with a search for lower electronic states, extrapolated from a smearing of 0.15 eV. There the program solves a few k-points and interpolates to the rest, and the search's trials take a coarser mesh. The other methods are such single points on r²SCAN's deciding structures, on 33 k-points, scaled to their own volume of Mo: PBEsol (480 eV, lengths × 0.9932) and RPBE (480 eV, lengths × 1.008). Lengths, charges and moments are r²SCAN's. A route is a chain of hops that carries Ti on without end, at least partly along the named direction, and its migration barrier is its highest point over that defect's lowest form. A guest and its vacancy or extra atom travel together, within about half the cell's width, so routes on which they part are left out. Each activation energy counts from the lowest state in its own cell, so where the interface binds the mover it can have a higher one than the crystal and still carry more. An activation energy adds the cost of forming that defect from the lowest state of Ti in the same cell, with the host's atoms taken from or given to the perfect crystal.", "known_errors": "In random cases without a gap, a second search, twice as hard and on another potential, changed the easiest direction's value by 0.03 eV on average (2% of the mean value), and by over 0.1 eV in 4 of 32, and the other direction's by 0.02 eV on average (1% of the mean value), and by over 0.1 eV in 3 of 32. In tests, mostly of metals' grain boundaries, a new search in a cell of about twice the area changed the easiest direction's value by 0.15 eV on average (8% of the mean value), and by over 0.1 eV in 7 of 12, and the other direction's by 0.13 eV on average (6% of the mean value), and by over 0.1 eV in 3 of 11. One ordered boundary or interface at 0 K isn't a real one, which is more disordered and has many routes.", "lab_check": "This sort missed its lab check, of activation energies along wires' interfaces. Differences between liners or caps were off by 0.39 eV, or 128% of their measured size. Real liners and caps are often amorphous, and ours are crystals.", "clean_interface": {"method": "r²SCAN", "surface_cells_of_wire_and_partner": [8, 9], "angle_between_their_shortest_lattice_vectors_deg": 45.0, "wire_strain_percent": 0, "partner_principal_strains_percent": [-0.7, -0.7], "wire_thickness_A": 15.0, "partner_thickness_A": 8.7, "wire_atoms_in_a_full_layer": 8, "wire_atoms_added_at_the_interface": 2, "wires_outer_layers": [{"atoms": 10, "spacing_from_the_partners_first_layer_A": 2.23}], "pairs_across_the_interface": {"Mo-N": {"shortest_A": 2.03, "within_2.7_A": {"pairs_per_nm2": 11.3, "mean_A": 2.19}}, "Mo-Ti": {"shortest_A": 2.56, "within_3.77_A": {"pairs_per_nm2": 46.6, "mean_A": 3.04}}}, "work_of_separation_J_m2": 2.38, "parted_face": "The faces keep the interface's own arrangement or number of atoms, so they aren't both perfect.", "work_of_adhesion_against_a_perfect_face_J_m2": 2.26, "work_of_parting_one_layer_within_the_wire_J_m2": 4.89, "found_by": "learned potentials' searches over translations and the number of the wire's atoms, with the lowest forms relaxed in r²SCAN. The orientation and termination were chosen, and the interface was kept sharp."}, "in_the_perfect_crystal": [{"defect": "Ti on a site", "searched": {"PET-MAD": {"starts": 5, "forms": 1}, "r²SCAN": {"forms": 1}}, "forms": [{"form": "A", "Ti": {"neighbours_A": {"Mo": [2.74, 2.74, 2.74, 2.74, 2.74, 2.74, 2.74, 2.74, 3.14, 3.14, 3.14, 3.14, 3.14, 3.14]}, "next_atom_beyond_those_A": 4.46, "Voronoi_volume_A3": 15.8, "from_the_nearest_Mo_site_A": 0.0, "Bader_charge_e": 1.21}, "over_the_lowest_form_eV": {"r²SCAN": 0.0}}], "lowest_form_over_the_lowest_state_of_Ti_here_eV": {"r²SCAN": 0.0, "PBEsol": 0.0, "RPBE": 0.0}}, {"defect": "Ti in place of Mo, with one Mo vacancy", "searched": {"PET-MAD": {"starts": 25, "forms": 8, "paths": 19}, "r²SCAN": {"forms": 7, "paths": 3}}, "forms": [{"form": "A", "Ti": {"neighbours_A": {"Mo": [2.74, 2.74, 2.74, 2.74, 2.74, 2.74, 2.75, 2.75, 3.14, 3.14, 3.14, 3.14, 3.15, 3.15]}, "next_atom_beyond_those_A": 4.46, "Voronoi_volume_A3": 15.8, "from_the_nearest_Mo_site_A": 0.0, "Bader_charge_e": 1.21}, "emptiest_Mo_site_before_it_was_emptied": {"neighbours_A": {"Mo": [2.73, 2.73, 2.73, 2.73, 2.73, 2.73, 2.73, 2.73, 3.15, 3.15, 3.15, 3.15, 3.15, 3.15]}, "next_atom_beyond_those_A": 4.46, "Voronoi_volume_A3": 15.6}, "nearest_atom_to_that_site_now_A": 2.71, "Ti_to_that_A": 6.86, "over_the_lowest_form_eV": {"r²SCAN": 0.0}}, {"form": "B", "Ti": {"neighbours_A": {"Mo": [2.74, 2.74, 2.74, 2.74, 2.74, 2.74, 2.74, 2.74, 3.14, 3.14, 3.14, 3.14, 3.17, 3.17]}, "next_atom_beyond_those_A": 4.46, "Voronoi_volume_A3": 15.8, "from_the_nearest_Mo_site_A": 0.0, "Bader_charge_e": 1.19}, "emptiest_Mo_site_before_it_was_emptied": {"neighbours_A": {"Mo": [2.73, 2.73, 2.73, 2.73, 2.73, 2.73, 2.73, 2.73, 3.15, 3.15, 3.15, 3.15, 3.15, 3.15]}, "next_atom_beyond_those_A": 4.46, "Voronoi_volume_A3": 15.6}, "nearest_atom_to_that_site_now_A": 2.71, "Ti_to_that_A": 6.3, "over_the_lowest_form_eV": {"r²SCAN": 0.02}}, {"form": "C", "Ti": {"neighbours_A": {"Mo": [2.74, 2.74, 2.74, 2.74, 2.74, 2.74, 2.75, 2.75, 3.13, 3.13, 3.13, 3.13, 3.15, 3.15]}, "next_atom_beyond_those_A": 4.45, "Voronoi_volume_A3": 15.8, "from_the_nearest_Mo_site_A": 0.01, "Bader_charge_e": 1.21}, "emptiest_Mo_site_before_it_was_emptied": {"neighbours_A": {"Mo": [2.73, 2.73, 2.73, 2.73, 2.73, 2.73, 2.73, 2.73, 3.15, 3.15, 3.15, 3.15, 3.15, 3.15]}, "next_atom_beyond_those_A": 4.46, "Voronoi_volume_A3": 15.6}, "nearest_atom_to_that_site_now_A": 2.7, "Ti_to_that_A": 4.45, "over_the_lowest_form_eV": {"r²SCAN": 0.05}}, {"form": "D", "Ti": {"neighbours_A": {"Mo": [2.72, 2.72, 2.72, 2.76, 2.76, 2.76, 2.82, 3.09, 3.09, 3.09, 3.18, 3.18, 3.18]}, "next_atom_beyond_those_A": 4.36, "Voronoi_volume_A3": 17.5, "from_the_nearest_Mo_site_A": 0.09, "Bader_charge_e": 1.21}, "emptiest_Mo_site_before_it_was_emptied": {"neighbours_A": {"Mo": [2.73, 2.73, 2.73, 2.73, 2.73, 2.73, 2.73, 2.73, 3.15, 3.15, 3.15, 3.15, 3.15, 3.15]}, "next_atom_beyond_those_A": 4.46, "Voronoi_volume_A3": 15.6}, "nearest_atom_to_that_site_now_A": 2.64, "Ti_to_that_A": 2.64, "over_the_lowest_form_eV": {"r²SCAN": 0.14}}], "lowest_form_over_the_lowest_state_of_Ti_here_eV": {"r²SCAN": 3.07, "PBEsol": 2.99, "RPBE": 2.77}, "main_hops": [{"hop": 1, "between_forms": ["D", "D"], "atoms_that_move_A": [["Ti", 2.55]], "Ti_at_the_top": {"neighbours_A": {"Mo": [2.69, 2.69, 2.69, 2.69, 2.69, 2.69]}, "next_atom_beyond_those_A": 3.38, "Voronoi_volume_A3": 19.6, "Bader_charge_e": 1.18}, "top_over_its_two_ends_eV": {"r²SCAN": [1.12, 1.12]}, "top_over_the_lowest_form_eV": {"r²SCAN": 1.26}}, {"hop": 2, "between_forms": ["C", "D"], "atoms_that_move_A": [["Mo", 2.68]], "Mo_at_the_top": {"neighbours_A": {"Mo": [2.65, 2.65, 2.66, 2.69, 2.69, 2.7]}, "next_atom_beyond_those_A": 3.22, "Voronoi_volume_A3": 19.3, "Bader_charge_e": 0.09}, "top_over_its_two_ends_eV": {"r²SCAN": [1.44, 1.35]}, "top_over_the_lowest_form_eV": {"r²SCAN": 1.49}}], "lowest_route_in_any_direction": {"hops_in_a_repeat": 7, "repeat_A": 2.74, "highest_hop": 2, "migration_barrier_eV": {"r²SCAN": 1.49, "PBEsol": 1.4, "RPBE": 1.32}}}, {"defect": "Ti as an interstitial, or on a site beside an interstitial Mo atom", "not_calculated": "The learned potential put this defect's forms, and any routes that it found, over 1 eV above another's."}], "at_the_interface": [{"defect": "Ti on a site", "searched": {"PET-MAD": {"starts": 29, "forms": 15}, "r²SCAN": {"forms": 4}}, "forms": [{"form": "A", "Ti": {"height_A": -1.23, "neighbours_A": {"N": [2.3]}, "next_atom_beyond_those_A": 2.82, "Voronoi_volume_A3": 18.0, "from_the_nearest_Mo_site_A": 0.05, "Bader_charge_e": 1.31}, "over_the_lowest_form_eV": {"r²SCAN": 0.0}}], "lowest_form_over_the_lowest_state_of_Ti_here_eV": {"r²SCAN": 0.0, "PBEsol": 0.0, "RPBE": 0.0}}, {"defect": "Ti in place of Mo, with one Mo vacancy", "searched": {"PET-MAD": {"starts": 197, "forms": 195, "paths": 452}, "r²SCAN": {"forms": 23, "paths": 13, "further_tops_looked_at": 29}}, "forms": [{"form": "A", "Ti": {"height_A": -1.16, "neighbours_A": {"N": [2.22], "Mo": [2.65, 2.66, 2.66, 2.66], "Ti": [2.76]}, "next_atom_beyond_those_A": 3.17, "Voronoi_volume_A3": 17.6, "from_the_nearest_Mo_site_A": 0.07, "Bader_charge_e": 1.07}, "emptiest_Mo_site_before_it_was_emptied": {"height_A": -1.83, "neighbours_A": {"Ti": [2.56], "Mo": [2.6, 2.61, 2.61, 2.61, 2.74, 2.86, 2.86, 2.86, 2.86]}, "next_atom_beyond_those_A": 3.54, "Voronoi_volume_A3": 15.3}, "nearest_atom_to_that_site_now_A": 2.5, "Ti_to_that_A": 2.8, "over_the_lowest_form_eV": {"r²SCAN": 0.0}}, {"form": "B", "Ti": {"height_A": -1.21, "neighbours_A": {"N": [2.69, 2.74], "Mo": [2.77, 2.81, 2.83, 2.83, 3.05, 3.06, 3.08, 3.08, 3.24], "Ti": [2.8, 2.8]}, "next_atom_beyond_those_A": 3.95, "Voronoi_volume_A3": 17.0, "from_the_nearest_Mo_site_A": 1.33, "Bader_charge_e": 1.01}, "emptiest_Mo_site_before_it_was_emptied": {"height_A": -0.82, "neighbours_A": {"N": [2.03]}, "next_atom_beyond_those_A": 2.51, "Voronoi_volume_A3": 15.1}, "nearest_atom_to_that_site_now_A": 1.39, "Ti_to_that_A": 1.39, "over_the_lowest_form_eV": {"r²SCAN": 0.54}}, {"form": "C", "Ti": {"height_A": -0.82, "neighbours_A": {"N": [2.0]}, "next_atom_beyond_those_A": 2.49, "Voronoi_volume_A3": 14.9, "from_the_nearest_Mo_site_A": 0.04, "Bader_charge_e": 1.05}, "emptiest_Mo_site_before_it_was_emptied": {"height_A": -1.19, "neighbours_A": {"N": [2.3], "Mo": [2.6, 2.61, 2.67, 2.67, 2.86], "Ti": [2.78]}, "next_atom_beyond_those_A": 3.15, "Voronoi_volume_A3": 16.3}, "nearest_atom_to_that_site_now_A": 2.43, "Ti_to_that_A": 4.16, "over_the_lowest_form_eV": {"r²SCAN": 1.45}}], "lowest_form_over_the_lowest_state_of_Ti_here_eV": {"r²SCAN": 0.57, "PBEsol": 0.61, "RPBE": 0.53}, "main_hops": [{"hop": 1, "between_forms": ["one that isn't listed", "one that isn't listed"], "atoms_that_move_A": [["Mo", 2.39], ["Mo", 1.07]], "Mo_at_the_top": {"height_A": -0.99, "neighbours_A": {"N": [2.24], "Mo": [2.37]}, "next_atom_beyond_those_A": 2.66, "Voronoi_volume_A3": 18.1, "Bader_charge_e": 0.06}, "top_over_the_lowest_form_eV": {"r²SCAN": 1.75}}, {"hop": 2, "between_forms": ["one that isn't listed", "one that isn't listed"], "atoms_that_move_A": [["Mo", 2.52]], "Mo_at_the_top": {"height_A": -1.39, "neighbours_A": {"Mo": [2.42, 2.43, 2.94, 2.97], "N": [2.65], "Ti": [2.67]}, "next_atom_beyond_those_A": 3.13, "Voronoi_volume_A3": 18.1, "Bader_charge_e": -0.07}, "top_over_the_lowest_form_eV": {"r²SCAN": 1.75}}, {"hop": 3, "between_forms": ["one that isn't listed", "one that isn't listed"], "atoms_that_move_A": [["Mo", 2.42], ["Ti", 1.37]], "Ti_at_the_top": {"height_A": -0.9, "neighbours_A": {"N": [2.06]}, "next_atom_beyond_those_A": 2.49, "Voronoi_volume_A3": 15.8, "Bader_charge_e": 1.05}, "top_over_the_lowest_form_eV": {"r²SCAN": 1.78}}, {"hop": 4, "between_forms": ["B", "C"], "atoms_that_move_A": [["Mo", 2.44], ["Ti", 1.4]], "Ti_at_the_top": {"height_A": -0.9, "neighbours_A": {"N": [2.05]}, "next_atom_beyond_those_A": 2.49, "Voronoi_volume_A3": 15.8, "Bader_charge_e": 1.05}, "top_over_its_two_ends_eV": {"r²SCAN": [1.26, 0.35]}, "top_over_the_lowest_form_eV": {"r²SCAN": 1.8}}], "lowest_route_along_[010]": {"hops_in_a_repeat": 28, "repeat_A": {"[010]": 6.3, "[-100]": 6.3}, "highest_hop": 4, "migration_barrier_eV": {"r²SCAN": 1.8, "PBEsol": 1.8, "RPBE": 1.68}}, "lowest_route_along_[-100]": {"hops_in_a_repeat": 28, "repeat_A": {"[010]": 6.3, "[-100]": 6.3}, "highest_hop": 4, "migration_barrier_eV": {"r²SCAN": 1.8, "PBEsol": 1.8, "RPBE": 1.68}}}, {"defect": "Ti as an interstitial, or on a site beside an interstitial Mo atom", "searched": {"PET-MAD": {"starts": 258, "forms": 121, "paths": 1374}, "r²SCAN": {"forms": 39, "paths": 15, "further_tops_looked_at": 8}}, "forms": [{"form": "A", "Ti": {"height_A": -1.0, "neighbours_A": {"N": [2.15]}, "next_atom_beyond_those_A": 2.69, "Voronoi_volume_A3": 17.1, "from_the_nearest_Mo_site_A": 0.28, "Bader_charge_e": 1.22}, "Mo_atom_farthest_off_a_site": {"height_A": -2.34, "neighbours_A": {"Mo": [2.47, 2.54, 2.58, 2.59, 2.7, 2.77, 2.79, 2.96]}, "next_atom_beyond_those_A": 3.14, "Voronoi_volume_A3": 15.8, "from_the_nearest_Mo_site_A": 1.59}, "Ti_to_that_A": 6.09, "host_atoms_well_off_their_sites": 3, "over_the_lowest_form_eV": {"r²SCAN": 0.0}}, {"form": "B", "Ti": {"height_A": -1.11, "neighbours_A": {"N": [2.2]}, "next_atom_beyond_those_A": 2.73, "Voronoi_volume_A3": 17.3, "from_the_nearest_Mo_site_A": 0.37, "Bader_charge_e": 1.29}, "Mo_atom_farthest_off_a_site": {"height_A": -2.37, "neighbours_A": {"Mo": [2.5, 2.56, 2.56, 2.57, 2.7, 2.75, 2.95], "Ti": [2.82]}, "next_atom_beyond_those_A": 3.16, "Voronoi_volume_A3": 15.9, "from_the_nearest_Mo_site_A": 1.55}, "Ti_to_that_A": 2.82, "host_atoms_well_off_their_sites": 3, "over_the_lowest_form_eV": {"r²SCAN": 0.06}}, {"form": "C", "Ti": {"height_A": -1.11, "neighbours_A": {"N": [2.2]}, "next_atom_beyond_those_A": 2.73, "Voronoi_volume_A3": 17.3, "from_the_nearest_Mo_site_A": 0.37, "Bader_charge_e": 1.29}, "Mo_atom_farthest_off_a_site": {"height_A": -2.37, "neighbours_A": {"Mo": [2.5, 2.55, 2.56, 2.57, 2.71, 2.76, 2.96], "Ti": [2.82]}, "next_atom_beyond_those_A": 3.17, "Voronoi_volume_A3": 15.9, "from_the_nearest_Mo_site_A": 1.55}, "Ti_to_that_A": 2.82, "host_atoms_well_off_their_sites": 3, "over_the_lowest_form_eV": {"r²SCAN": 0.07}}, {"form": "D", "Ti": {"height_A": -1.06, "neighbours_A": {"N": [2.22]}, "next_atom_beyond_those_A": 2.7, "Voronoi_volume_A3": 17.1, "from_the_nearest_Mo_site_A": 0.24, "Bader_charge_e": 1.19}, "Mo_atom_farthest_off_a_site": {"height_A": -1.97, "neighbours_A": {"Mo": [2.37, 2.43, 2.44, 2.57, 2.58, 2.74, 2.81, 2.87, 2.91], "Ti": [3.06]}, "next_atom_beyond_those_A": 3.71, "Voronoi_volume_A3": 13.9, "from_the_nearest_Mo_site_A": 1.36}, "Ti_to_that_A": 4.55, "host_atoms_well_off_their_sites": 2, "over_the_lowest_form_eV": {"r²SCAN": 0.25}}, {"form": "E", "Ti": {"height_A": -3.13, "neighbours_A": {"Mo": [2.51, 2.53, 2.58, 2.68, 2.76, 2.78, 2.87, 2.97, 2.99, 3.1]}, "next_atom_beyond_those_A": 3.18, "Voronoi_volume_A3": 15.7, "from_the_nearest_Mo_site_A": 0.45, "Bader_charge_e": 1.03}, "Mo_atom_farthest_off_a_site": {"height_A": -2.35, "neighbours_A": {"Mo": [2.47, 2.55, 2.57, 2.57, 2.72, 2.74, 2.8, 2.93]}, "next_atom_beyond_those_A": 3.17, "Voronoi_volume_A3": 15.8, "from_the_nearest_Mo_site_A": 1.6}, "Ti_to_that_A": 4.28, "host_atoms_well_off_their_sites": 3, "over_the_lowest_form_eV": {"r²SCAN": 0.65}}, {"form": "F", "Ti": {"height_A": -2.37, "neighbours_A": {"Mo": [2.48, 2.58, 2.58, 2.59, 2.73, 2.77, 2.82, 2.92, 3.1]}, "next_atom_beyond_those_A": 3.18, "Voronoi_volume_A3": 16.0, "from_the_nearest_Mo_site_A": 1.56, "Bader_charge_e": 1.05}, "Mo_atom_farthest_off_a_site": {"height_A": -2.29, "neighbours_A": {"Mo": [2.48, 2.54, 2.54, 2.61, 2.71, 2.82, 2.91], "Ti": [2.73]}, "next_atom_beyond_those_A": 3.22, "Voronoi_volume_A3": 15.8, "from_the_nearest_Mo_site_A": 1.6}, "Ti_to_that_A": 2.73, "host_atoms_well_off_their_sites": 3, "over_the_lowest_form_eV": {"r²SCAN": 0.73}}, {"form": "G", "Ti": {"height_A": -1.08, "neighbours_A": {"N": [2.18]}, "next_atom_beyond_those_A": 2.81, "Voronoi_volume_A3": 17.3, "from_the_nearest_Mo_site_A": 0.21, "Bader_charge_e": 1.29}, "Mo_atom_farthest_off_a_site": {"height_A": -1.82, "neighbours_A": {"Mo": [2.38, 2.41, 2.53, 2.66, 2.7, 2.71, 2.87, 2.93], "Ti": [2.94, 3.02]}, "next_atom_beyond_those_A": 3.44, "Voronoi_volume_A3": 14.7, "from_the_nearest_Mo_site_A": 1.68}, "Ti_to_that_A": 2.94, "host_atoms_well_off_their_sites": 2, "over_the_lowest_form_eV": {"r²SCAN": 0.97}}], "lowest_form_over_the_lowest_state_of_Ti_here_eV": {"r²SCAN": 1.95, "PBEsol": 1.76, "RPBE": 1.78}, "main_hops": [{"hop": 1, "between_forms": ["F", "E"], "atoms_that_move_A": [["Mo", 1.35], ["Ti", 1.28]], "Ti_at_the_top": {"height_A": -2.4, "neighbours_A": {"Mo": [2.53, 2.58, 2.6, 2.61, 2.71, 2.72, 2.73, 2.89, 3.14]}, "next_atom_beyond_those_A": 3.21, "Voronoi_volume_A3": 15.9, "Bader_charge_e": 1.07}, "top_over_its_two_ends_eV": {"r²SCAN": [0.6, 0.68]}, "top_over_the_lowest_form_eV": {"r²SCAN": 1.33}}, {"hop": 2, "between_forms": ["D", "G"], "atoms_that_move_A": [["Mo", 2.01], ["Mo", 1.72]], "Mo_at_the_top": {"height_A": -1.2, "neighbours_A": {"Mo": [2.42, 2.48, 2.53, 2.67, 2.83, 2.83], "Ti": [2.58], "N": [2.8, 3.04]}, "next_atom_beyond_those_A": 3.27, "Voronoi_volume_A3": 15.6, "Bader_charge_e": -0.18}, "top_over_its_two_ends_eV": {"r²SCAN": [1.4, 0.68]}, "top_over_the_lowest_form_eV": {"r²SCAN": 1.65}}], "lowest_route_along_[010]": {"hops_in_a_repeat": 25, "repeat_A": {"[010]": 6.3, "[-100]": 6.3}, "highest_hop": 2, "migration_barrier_eV": {"r²SCAN": 1.65, "PBEsol": 1.74, "RPBE": 1.6}}, "lowest_route_along_[-100]": {"hops_in_a_repeat": 25, "repeat_A": {"[010]": 6.3, "[-100]": 6.3}, "highest_hop": 2, "migration_barrier_eV": {"r²SCAN": 1.65, "PBEsol": 1.74, "RPBE": 1.6}}}], "result": {"in the perfect crystal": {"carried_in_r²SCAN_by": "Ti in place of Mo, with one Mo vacancy", "activation_energy_eV": {"r²SCAN": 4.56, "PBEsol": 4.38, "RPBE": 4.09}}, "along [010]": {"carried_in_r²SCAN_by": "Ti in place of Mo, with one Mo vacancy", "activation_energy_eV": {"r²SCAN": 2.37, "PBEsol": 2.41, "RPBE": 2.21}}, "along [-100]": {"carried_in_r²SCAN_by": "Ti in place of Mo, with one Mo vacancy", "activation_energy_eV": {"r²SCAN": 2.37, "PBEsol": 2.41, "RPBE": 2.21}}, "segregation_energy_eV_negative_if_bound": {"r²SCAN": -0.25, "PBEsol": -0.22, "RPBE": -0.26}, "easiest_top_over_the_lowest_state_in_the_perfect_crystal_eV": {"r²SCAN": 2.12, "PBEsol": 2.19, "RPBE": 1.95}, "easiest_direction_less_the_perfect_crystal_eV": {"r²SCAN": -2.19, "PBEsol": -1.97, "RPBE": -1.88}, "agreement": "The methods agree on the sign. In r²SCAN, PBEsol and RPBE the activation energy is lower along the interface. They span 0.31 eV, or 14% of the largest.", "with_the_segregation_energy_counted": {"about": "That difference plus the segregation energy is the change in the activation energy of the flux of Ti, while it's dilute and in equilibrium with the perfect crystal. A strongly bound one soon fills its sites, and then gains less.", "easiest_direction_less_the_perfect_crystal_eV": {"r²SCAN": -2.44, "PBEsol": -2.19, "RPBE": -2.15}, "agreement": "The methods agree on the sign. In r²SCAN, PBEsol and RPBE that flux has a lower activation energy along the interface. They span 0.29 eV, or 12% of the largest."}, "log10_rates": {"about": "The common logarithm of (kT/h) exp(−E/kT), per second, with that activation energy as E. The prefactor is assumed, and entropies and correlation are left out, so it may be off by a few powers of ten.", "at_100_C": {"easiest direction": {"r²SCAN": -19.1, "PBEsol": -19.7, "RPBE": -17.0, "spread": 2.7}, "perfect crystal": {"r²SCAN": -48.7, "PBEsol": -46.3, "RPBE": -42.3, "spread": 6.4}}, "at_400_C": {"easiest direction": {"r²SCAN": -4.6, "PBEsol": -4.9, "RPBE": -3.4, "spread": 1.5}, "perfect crystal": {"r²SCAN": -21.0, "PBEsol": -19.6, "RPBE": -17.5, "spread": 3.5}}}}, "structures": {"of": "Ti in place of Mo, with one Mo vacancy, at the interface, relaxed in r²SCAN", "cell_A": [[6.3013, 6.3013, 0.0], [-6.3013, 6.3013, 0.0], [-0.3913, -0.3913, 23.6406]], "interface_at_z_A": 11.82, "symbols": "Ti N Ti N Ti N Ti N Ti N Ti N Ti N Ti N Ti N Mo Mo Mo Mo Mo Mo Mo Mo Ti N Ti N Ti N Ti N Ti N Ti N Ti N Ti N Ti N Ti N Ti N Ti N Ti N Ti N Ti N Ti N Ti N Ti N Ti N Ti N Ti N Ti N Ti N Ti N Ti N Ti N Ti N Mo Mo Mo Mo Mo Mo Mo Mo Mo Mo Mo Mo Mo Mo Mo Mo Mo Mo Mo Mo Mo Mo Mo Mo Mo Mo Mo Mo Mo Mo Mo Mo Mo Mo Mo Mo Mo Mo Mo Mo Mo Mo Mo Mo Mo Mo Mo Mo Mo Mo Mo Mo Mo Mo Mo Mo Mo Mo Mo Mo Mo Mo Mo Mo Ti", "lowest_form_A": [[6.43, -4.07, 19.22], [6.33, -6.25, 19.46], [2.11, 0.07, 19.35], [2.19, -2.01, 19.34], [4.27, -2.09, 19.35], [4.25, -4.17, 19.46], [10.57, 0.07, 19.35], [10.54, -2.02, 19.36], [6.41, 4.2, 19.25], [6.34, 2.15, 19.35], [8.4, 2.21, 19.25], [8.48, 0.04, 19.36], [8.42, -2.08, 19.26], [2.19, 2.15, 19.35], [4.27, 2.18, 19.27], [4.27, 0.07, 19.15], [6.38, 0.07, 19.27], [6.35, -2.0, 19.35], [5.86, 5.15, 21.56], [5.78, -4.72, 21.58], [9.35, 1.66, 21.56], [2.71, -1.48, 21.5], [2.71, 1.81, 21.5], [9.28, -1.22, 21.51], [6.01, -1.49, 21.5], [6.02, 1.83, 21.51], [6.36, 2.16, 12.83], [6.36, 0.04, 12.77], [8.41, 0.12, 12.98], [8.46, -2.04, 13.02], [4.31, 4.2, 12.98], [4.24, 2.16, 12.76], [4.31, 0.12, 12.97], [4.26, -2.04, 13.01], [6.36, -2.1, 12.98], [6.35, -4.14, 12.88], [8.41, -4.14, 12.97], [2.16, 0.06, 13.01], [2.11, -2.1, 12.98], [8.47, 2.16, 12.79], [4.3, -4.14, 12.97], [10.56, 0.06, 13.03], [6.36, -6.19, 12.97], [6.36, 4.28, 12.79], [6.36, 0.07, 15.01], [6.36, -2.03, 15.07], [8.46, -2.04, 15.05], [2.16, 2.16, 15.06], [4.26, 2.16, 15.01], [4.26, 0.06, 15.03], [4.26, -2.04, 15.03], [4.25, -4.14, 15.08], [6.36, -4.14, 15.12], [0.06, 0.05, 15.08], [2.15, 0.06, 15.04], [2.16, -2.04, 15.06], [8.45, 2.16, 15.03], [8.46, 0.06, 15.06], [10.56, 0.06, 15.05], [10.56, -2.04, 15.06], [6.36, 4.25, 15.03], [6.36, 2.16, 14.97], [6.34, -2.02, 17.19], [6.36, -4.14, 17.19], [2.18, 2.14, 17.19], [2.15, 0.06, 17.2], [4.25, 0.05, 17.19], [4.26, -2.05, 17.2], [4.25, -4.16, 17.25], [10.56, 0.06, 17.22], [6.34, -6.25, 17.24], [6.36, 4.26, 17.17], [2.17, -2.02, 17.19], [8.46, 2.16, 17.17], [8.49, 0.06, 17.2], [8.46, -2.04, 17.18], [10.56, -2.01, 17.2], [4.26, 2.17, 17.17], [6.35, 2.15, 17.16], [6.36, 0.06, 17.16], [1.26, 0.19, 23.04], [7.54, -2.96, 23.0], [4.39, -2.94, 23.04], [4.39, 0.19, 22.95], [4.39, 3.32, 23.0], [10.68, 0.19, 23.18], [7.52, 0.2, 23.0], [7.53, 3.33, 23.01], [3.22, 2.16, 0.99], [9.49, -1.0, 1.0], [6.36, -0.98, 0.99], [6.35, 2.15, 0.99], [6.36, 5.3, 1.01], [6.37, -4.13, 1.01], [9.49, 2.16, 1.01], [3.21, -0.98, 1.0], [4.78, 3.73, 2.55], [11.08, 0.58, 2.6], [7.92, 0.58, 2.54], [7.93, 3.73, 2.55], [1.64, 0.58, 2.55], [7.93, -2.57, 2.54], [4.78, -2.56, 2.55], [4.78, 0.58, 2.53], [9.5, 2.16, 4.16], [3.2, -0.99, 4.18], [6.36, 5.3, 4.16], [6.36, -4.14, 4.14], [6.36, -0.98, 4.16], [6.36, 2.16, 4.18], [3.22, 2.16, 4.15], [9.5, -1.0, 4.18], [4.76, -2.56, 5.7], [4.78, 0.59, 5.73], [1.64, 0.57, 5.7], [7.94, -2.56, 5.7], [7.93, 0.59, 5.72], [7.93, 3.73, 5.72], [4.78, 3.73, 5.73], [11.06, 0.57, 5.71], [6.36, -0.94, 7.31], [6.35, 2.16, 7.35], [3.25, 2.16, 7.31], [9.51, -1.0, 7.37], [9.45, 2.16, 7.31], [3.21, -0.99, 7.37], [6.36, 5.26, 7.31], [6.35, -4.14, 7.21], [7.96, 0.52, 8.89], [7.96, 3.8, 8.89], [4.75, 3.76, 8.93], [11.2, 0.69, 8.76], [4.9, -2.68, 8.76], [4.75, 0.56, 8.93], [1.52, 0.71, 8.76], [7.82, -2.69, 8.76], [2.29, -0.1, 10.98], [6.36, 4.88, 10.66], [6.32, -4.15, 10.56], [6.36, -0.57, 10.65], [3.6, 2.16, 10.64], [10.45, -0.09, 11.0], [4.15, -1.89, 10.99], [8.59, -1.89, 10.98], [9.09, 2.16, 10.66]], "top_of_the_easiest_route_A": [[6.43, -4.07, 19.22], [6.33, -6.25, 19.46], [2.11, 0.07, 19.35], [2.19, -2.01, 19.34], [4.27, -2.09, 19.35], [4.25, -4.17, 19.46], [10.57, 0.07, 19.35], [10.54, -2.02, 19.36], [6.41, 4.2, 19.25], [6.34, 2.15, 19.35], [8.4, 2.21, 19.25], [8.48, 0.04, 19.36], [8.42, -2.08, 19.26], [2.19, 2.15, 19.35], [4.27, 2.18, 19.27], [4.27, 0.07, 19.15], [6.38, 0.07, 19.27], [6.35, -2.0, 19.35], [5.86, 5.15, 21.56], [5.78, -4.72, 21.58], [9.35, 1.66, 21.56], [2.71, -1.48, 21.5], [2.71, 1.81, 21.5], [9.28, -1.22, 21.51], [6.01, -1.49, 21.5], [6.02, 1.83, 21.51], [6.41, 2.23, 12.85], [6.39, 0.12, 12.97], [8.39, 0.18, 12.96], [8.47, -2.01, 12.99], [4.29, 4.2, 12.96], [4.26, 2.19, 12.79], [4.37, 0.16, 12.96], [4.35, -2.01, 12.99], [6.43, -2.03, 13.02], [6.4, -4.14, 12.9], [8.44, -4.15, 12.94], [2.21, 0.06, 12.94], [2.23, -2.06, 12.94], [8.54, 2.22, 12.82], [4.34, -4.09, 12.92], [10.58, 0.08, 13.02], [6.39, -6.21, 12.95], [6.39, 4.31, 12.84], [6.39, 0.1, 15.08], [6.38, -2.02, 15.08], [8.48, -2.02, 15.04], [2.19, 2.17, 15.05], [4.28, 2.19, 15.04], [4.28, 0.08, 15.03], [4.29, -2.02, 15.03], [4.28, -4.12, 15.06], [6.38, -4.14, 15.1], [0.08, 0.07, 15.07], [2.18, 0.07, 15.01], [2.19, -2.02, 15.04], [8.49, 2.19, 15.05], [8.48, 0.09, 15.06], [10.59, 0.08, 15.04], [10.58, -2.02, 15.05], [6.39, 4.28, 15.04], [6.39, 2.2, 15.02], [6.35, -2.01, 17.19], [6.37, -4.13, 17.18], [2.19, 2.15, 17.19], [2.16, 0.07, 17.2], [4.26, 0.06, 17.19], [4.27, -2.04, 17.2], [4.27, -4.15, 17.25], [10.58, 0.08, 17.22], [6.35, -6.24, 17.24], [6.37, 4.27, 17.17], [2.19, -2.01, 17.18], [8.48, 2.17, 17.17], [8.51, 0.07, 17.21], [8.47, -2.03, 17.18], [10.57, -2.0, 17.2], [4.27, 2.18, 17.18], [6.36, 2.17, 17.17], [6.38, 0.08, 17.2], [1.24, 0.18, 23.04], [7.52, -2.97, 23.0], [4.37, -2.95, 23.04], [4.37, 0.17, 22.96], [4.37, 3.31, 23.0], [10.66, 0.17, 23.18], [7.5, 0.18, 23.0], [7.51, 3.32, 23.0], [3.18, 2.13, 0.99], [9.46, -1.04, 0.99], [6.32, -1.01, 0.98], [6.31, 2.12, 0.98], [6.32, 5.26, 1.0], [6.33, -4.16, 1.01], [9.45, 2.13, 1.0], [3.18, -1.02, 0.99], [4.72, 3.68, 2.55], [11.02, 0.54, 2.59], [7.87, 0.54, 2.55], [7.88, 3.69, 2.55], [1.58, 0.54, 2.55], [7.88, -2.61, 2.54], [4.73, -2.6, 2.54], [4.73, 0.54, 2.53], [9.43, 2.1, 4.15], [3.13, -1.05, 4.14], [6.28, 5.24, 4.15], [6.29, -4.2, 4.13], [6.28, -1.05, 4.15], [6.28, 2.09, 4.16], [3.14, 2.1, 4.16], [9.43, -1.06, 4.16], [4.68, -2.64, 5.68], [4.7, 0.51, 5.73], [1.55, 0.51, 5.69], [7.85, -2.63, 5.7], [7.84, 0.5, 5.75], [7.84, 3.66, 5.71], [4.69, 3.66, 5.74], [10.98, 0.5, 5.71], [6.22, -1.07, 7.31], [6.25, 2.06, 7.32], [3.15, 2.09, 7.32], [9.4, -1.08, 7.34], [9.35, 2.06, 7.29], [3.08, -1.06, 7.3], [6.26, 5.18, 7.3], [6.26, -4.24, 7.21], [7.93, 0.34, 9.03], [7.82, 3.65, 8.87], [4.64, 3.71, 8.96], [11.11, 0.6, 8.75], [4.58, -2.77, 8.77], [4.61, 0.35, 8.92], [1.44, 0.58, 8.75], [7.68, -2.76, 8.78], [9.21, 2.26, 10.55], [6.34, 4.85, 10.65], [6.35, -4.3, 10.61], [4.81, -1.73, 10.9], [6.26, 1.83, 10.12], [3.4, 2.13, 10.49], [10.39, -0.09, 11.01], [8.49, -1.85, 10.92], [2.36, -0.24, 10.92]]}, "run_times": ["search for forms and paths on the learned potential PET-MAD, 38 runs (127 to 147 atoms): 2 to 3,904 s each on 8 vCPUs (AMD EPYC, AMD EPYC 9755, Intel Xeon).", "search for forms and paths on the learned potential PET-MAD, 4 runs (145 to 147 atoms): 36 to 4,844 s each on 16 vCPUs (AMD EPYC 9755, Intel Xeon).", "r²SCAN relaxations of forms, paths and saddles in the DFT code, 114 runs (127 to 147 atoms): 318 to 7,450 s each on 8 vCPUs (AMD EPYC, AMD EPYC 9755, Intel Xeon, Intel Xeon 6975P-C).", "r²SCAN single point, with a search for lower electronic states, in the DFT code, 2 runs (128 to 146 atoms): 387 to 1,636 s each on 16 vCPUs (AMD EPYC, AMD EPYC 9755).", "PBEsol stresses of the perfect crystal, for its lattice, in the DFT code (1 atoms): 5 s on 16 vCPUs (AMD EPYC).", "PBEsol single point, with a search for lower electronic states, in the DFT code, 11 runs (127 to 147 atoms): 25 to 34 s each on one H100.", "RPBE stresses of the perfect crystal, for its lattice, in the DFT code (1 atoms): 4 s on 16 vCPUs (AMD EPYC).", "RPBE single point, with a search for lower electronic states, in the DFT code, 11 runs (127 to 147 atoms): 18 to 29 s each on one H100.", "r²SCAN single point, with a search for lower electronic states, in the DFT code, 23 runs (127 to 147 atoms): 38 to 65 s each on one H100.", "r²SCAN relaxations of forms, paths and saddles in the DFT code, 23 runs (147 atoms): 11 to 83 s each on one H100.", "force constants on the learned potential PET-MAD, from which DFT's optimiser starts, 19 runs (147 atoms): 34 to 79 s each on 8 vCPUs (AMD EPYC 9755).", "r²SCAN single point, with a search for lower electronic states, in the DFT code (146 atoms): 46 s on one H200.", "PBEsol single point, with a search for lower electronic states, in the DFT code (146 atoms): 37 s on one H200.", "RPBE single point, with a search for lower electronic states, in the DFT code (146 atoms): 33 s on one H200.", "PBEsol single point, with a search for lower electronic states, in the DFT code (128 atoms): 217 s on 16 vCPUs (AMD EPYC).", "RPBE single point, with a search for lower electronic states, in the DFT code (128 atoms): 160 s on 16 vCPUs (AMD EPYC)."]}